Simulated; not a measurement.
{"material": "R-3c Al₂O₃(01-12) on P4₂/mnm MgTa₂O₆(101)", "family": "junctions of semiconductors and insulators", "design": {"substrate": "MgTa2O6", "film": "Al2O3", "fit": 1}, "method": "One abrupt interface between two stoichiometric slabs in vacuum, at 0 K, with the film strained to the substrate. Each crystal was relaxed beforehand in r²SCAN+rVV10 in VASP. The learned potential PET-MAD ranked its faces and endings, and with D3 chose the arrangement, and but for a ferromagnet set the film's thinning and inner displacements and each slab's far face, which DFT holds as they are. r²SCAN+rVV10 in our DFT code (PAW, 480 eV, dipole correction) relaxed up to 6 Å on each side of the interface, and the same atoms of each slab alone, for up to three pairs of endings. The values are those of the pair with the highest work of separation less what its two cuts cost in the potential. Band edges are those of the unstrained bulk crystals in HSE06, plus any spin–orbit shift from r²SCAN in VASP, lined up by the atoms' potentials in each slab's middle, and followed to the interface along any field there.", "check_against_measurements": {"summary": "The valence offsets were compared with published measurements on 103 pairs, whatever face was measured, and the conduction offsets on 40, many of them derived from measured gaps. They were 0.91 and 0.93 eV off (root mean square). Half of the valence offsets were within 0.38 eV, but 19 missed by over 1 eV, and the worst by 3.9 eV. Sorted afterwards, those with a face that is said to be made neutral by a partly filled plane, or with a warning of a field, did no better than predicting no change, and those with a gap of over 6 eV were about 1.2 eV off. The work and the dipole are unchecked. About a fifth of the library was added after this comparison: most of its magnets, ordered alloys and semimetals, every crystal of over 24 atoms, and those with Pr, Nd or a noble gas.", "properties": {"valence offset": {"bar": "missed, with a mean error in a change of 0.92 eV, against a bar of 0.35 and 1.76 for predicting no change", "least_change_taken_as_resolved": "0.95 eV"}, "conduction offset": {"bar": "missed, with a mean error in a change of 0.70 eV, against a bar of 0.35 and 1.42 for predicting no change", "least_change_taken_as_resolved": "0.95 eV"}}}, "warnings": ["Nothing tests whether the two crystals would react, or whether this interface could be grown. Other faces, endings or oxygen contents can give very different values."], "caution": "Some of these results are doubtful; see the notes after them.", "substrate": {"formula": "MgTa2O6", "space_group": "P4_2/mnm", "lattice_lengths_A": [4.706, 4.706, 9.176], "face": "(101)", "cells_in_the_ending": 1, "outer_planes_before_relaxing": "MgO₂, Ta₂O₄ at 1.5 Å, Ta₂O₄ at 2.9 Å", "hse06_gap_eV": 4.44, "spin_orbit_coupling_included": true, "bare_ionisation_energy_eV": 7.89, "bare_electron_affinity_eV": 3.44}, "film": {"formula": "Al2O3", "space_group": "R-3c", "lattice_lengths_A": [4.749, 4.749, 12.952], "face": "(01-12)", "cells_in_the_ending": 1, "outer_planes_before_relaxing": "O₂, Al₂ at 0.4 Å, O₂ at 1.1 Å, Al₂ at 1.8 Å", "hse06_gap_eV": 8.2, "spin_orbit_coupling_included": false, "bare_ionisation_energy_eV": 8.26, "bare_electron_affinity_eV": 0.07}, "fit": "2 cells of Al₂O₃(01-12) on 1 of MgTa₂O₆(101), with [2-1-10] along [010], in 48.5 Å² and 190 atoms; the film is strained by +0.8% and −0.9% in the plane and +0.3% along its normal", "values": {"valence_offset_eV": -1.67, "conduction_offset_eV": 2.08, "work_of_separation_J_per_m2": 1.65, "shortest_distance_across_A": 1.77, "interface_dipole_eV": -1.3, "alignment": "straddling (type I), with the lower conduction edge in MgTa₂O₆ and the higher valence edge in MgTa₂O₆"}, "standard_errors": {}, "definitions": {"valence_offset_eV": "The film's valence edge less the substrate's.", "conduction_offset_eV": "The film's conduction edge less the substrate's.", "work_of_separation_J_per_m2": "The energy to part the interface into two relaxed slabs, with the film still strained.", "shortest_distance_across_A": "The shortest distance between an atom of the substrate and one of the film.", "interface_dipole_eV": "How far joining raises the film's levels against the substrate's, from where a common vacuum level puts them."}, "search": ["the learned potential PET-MAD, with D3's dispersion, relaxed 32 placings, and has a work of separation of 1.70 J/m² for this one", "MgTa₂O₆ ends, before relaxing and in one cell of its face, in MgO₂, Ta₂O₄ at 1.5 Å, Ta₂O₄ at 2.9 Å", "Al₂O₃ ends, before relaxing and in one cell of its face, in O₂, Al₂ at 0.4 Å, O₂ at 1.1 Å, Al₂ at 1.8 Å"], "other_endings": [], "bonding": "shortest distance across 1.77 Å (Al–O, the film's atom first); contacts within 1.17 times their covalent radii and 0.7 Å of both atoms' shortest: Al–O 4.1 per nm² at 1.77–1.78 Å, O–Ta 2.1 per nm² at 1.90 Å, O–Mg 2.1 per nm² at 2.13 Å", "structure": {"cell_A": [[4.706, 0.0, 0.0], [0.0, 10.312, 0.0], [0.0, 0.0, 51.84]], "symbols": "O Mg O O O Ta Ta O O O O Ta Ta O O O O Mg Mg O O O O Ta Ta O O O O Ta Ta O O O O Mg Mg O O O O Ta Ta O O O O Ta Ta O O O O Mg Mg O O O O Ta Ta O O O O Ta Ta O O O O Mg Mg O O O O Ta Ta O O O O Ta Ta O O O Mg O O O Al Al O O Al Al O O O O Al Al O O Al Al O O O O Al Al O O Al Al O O O O Al Al O O Al Al O O O O Al Al O O Al Al O O O O Al Al O O Al Al O O O O Al Al O O Al Al O O O O Al Al O O Al Al O O O O Al Al O O Al Al O O O O Al Al O O Al Al O O", "substrate_atoms": 90, "positions_from_the_learned_potential_A": [[4.17, 10.28, 6.65], [0.15, 1.8, 7.06], [1.29, 3.39, 6.83], [3.35, 2.4, 8.22], [3.88, 7.61, 7.99], [4.54, 9.39, 8.19], [2.14, 4.16, 8.27], [1.37, 5.85, 8.27], [1.13, 0.64, 8.39], [3.34, 10.02, 9.48], [3.77, 4.89, 9.19], [0.02, 6.63, 9.47], [2.4, 1.44, 9.61], [1.37, 3.18, 9.69], [1.0, 8.35, 9.55], [3.75, 2.05, 10.9], [3.34, 7.14, 10.83], [4.66, 3.93, 10.97], [2.32, 8.99, 10.97], [0.97, 5.75, 11.02], [1.41, 0.57, 11.1], [3.24, 4.54, 12.25], [3.81, 9.69, 12.26], [0.0, 1.16, 12.35], [2.35, 6.31, 12.35], [1.4, 8.03, 12.53], [0.95, 2.88, 12.53], [3.3, 1.85, 13.57], [3.76, 7.01, 13.57], [0.0, 8.73, 13.75], [2.35, 3.57, 13.75], [1.46, 5.35, 13.85], [0.9, 0.2, 13.85], [3.76, 4.16, 15.03], [3.3, 9.31, 15.03], [0.0, 6.02, 15.14], [2.35, 0.86, 15.14], [0.95, 7.88, 15.26], [1.4, 2.72, 15.26], [3.25, 6.68, 16.44], [3.81, 1.53, 16.44], [0.0, 3.3, 16.53], [2.35, 8.46, 16.53], [1.4, 10.18, 16.72], [0.95, 5.02, 16.72], [3.3, 4.0, 17.75], [3.76, 9.16, 17.75], [0.0, 0.57, 17.94], [2.35, 5.72, 17.94], [1.46, 7.5, 18.03], [0.9, 2.34, 18.03], [3.76, 6.3, 19.22], [3.3, 1.15, 19.22], [0.0, 8.16, 19.33], [2.35, 3.01, 19.33], [0.95, 10.03, 19.44], [1.4, 4.87, 19.44], [3.25, 8.83, 20.63], [3.81, 3.67, 20.63], [0.0, 5.45, 20.72], [2.35, 0.3, 20.72], [1.4, 2.01, 20.91], [0.95, 7.17, 20.91], [3.3, 6.15, 21.94], [3.76, 0.99, 21.94], [0.01, 2.71, 22.17], [2.35, 7.87, 22.09], [1.46, 9.65, 22.21], [0.89, 4.49, 22.23], [3.77, 8.47, 23.32], [3.33, 3.28, 23.49], [4.7, 10.31, 23.49], [2.32, 5.12, 23.53], [1.0, 1.89, 23.65], [1.39, 6.98, 23.56], [3.39, 0.72, 24.89], [3.69, 5.75, 24.9], [4.6, 7.4, 24.77], [2.35, 2.5, 25.05], [1.3, 4.13, 25.23], [0.94, 9.27, 25.01], [3.4, 8.33, 25.96], [3.58, 3.34, 26.35], [0.01, 4.84, 26.58], [2.26, 9.95, 26.06], [1.53, 1.39, 26.41], [0.95, 6.62, 26.2], [3.63, 5.99, 27.81], [2.25, 7.27, 27.41], [2.13, 9.25, 27.82], [0.15, 4.4, 45.19], [0.98, 1.82, 45.19], [1.61, 5.31, 44.78], [4.23, 2.73, 44.78], [3.18, 1.24, 44.27], [2.66, 3.81, 44.27], [4.07, 4.94, 43.5], [1.76, 2.36, 43.5], [1.01, 0.54, 43.05], [0.12, 3.11, 43.05], [2.47, 2.27, 41.77], [3.36, 4.85, 41.77], [4.1, 3.06, 41.39], [1.74, 0.48, 41.39], [0.83, 4.18, 40.68], [0.3, 1.6, 40.68], [1.74, 2.72, 39.97], [4.1, 5.3, 39.97], [3.37, 3.5, 39.61], [2.46, 0.92, 39.61], [0.11, 5.21, 38.26], [1.02, 2.63, 38.26], [1.74, 0.84, 37.91], [4.09, 3.41, 37.91], [3.19, 1.95, 37.2], [2.65, 4.53, 37.2], [4.09, 0.49, 36.49], [1.74, 3.07, 36.49], [1.02, 1.28, 36.13], [0.11, 3.85, 36.13], [2.46, 2.99, 34.78], [3.37, 0.41, 34.78], [4.1, 3.77, 34.43], [1.74, 1.19, 34.43], [0.83, 4.89, 33.7], [0.3, 2.32, 33.73], [1.73, 3.43, 33.01], [4.09, 0.84, 33.04], [3.37, 4.21, 32.67], [2.47, 1.66, 32.64], [0.12, 0.81, 31.41], [1.05, 3.41, 31.28], [1.73, 1.52, 30.95], [4.07, 4.1, 31.04], [3.3, 2.7, 30.09], [2.78, 5.15, 30.14], [4.23, 1.14, 29.66], [1.82, 3.62, 29.44], [1.04, 1.99, 29.29], [0.94, 4.41, 28.17], [0.15, 9.56, 45.19], [0.98, 6.98, 45.19], [1.61, 0.16, 44.78], [4.23, 7.89, 44.78], [3.18, 6.39, 44.27], [2.66, 8.97, 44.27], [4.07, 10.1, 43.5], [1.76, 7.52, 43.5], [1.01, 5.69, 43.05], [0.12, 8.27, 43.05], [2.47, 7.43, 41.77], [3.36, 10.01, 41.77], [4.1, 8.21, 41.39], [1.74, 5.64, 41.39], [0.83, 9.33, 40.68], [0.3, 6.76, 40.68], [1.74, 7.87, 39.97], [4.1, 0.14, 39.97], [3.37, 8.65, 39.61], [2.46, 6.08, 39.61], [0.11, 0.06, 38.26], [1.02, 7.79, 38.26], [1.74, 5.99, 37.91], [4.09, 8.57, 37.91], [3.19, 7.11, 37.2], [2.65, 9.69, 37.2], [4.09, 5.65, 36.49], [1.74, 8.23, 36.49], [1.02, 6.43, 36.13], [0.11, 9.01, 36.13], [2.46, 8.14, 34.78], [3.37, 5.57, 34.78], [4.1, 8.92, 34.43], [1.74, 6.35, 34.43], [0.84, 10.04, 33.74], [0.3, 7.45, 33.71], [1.74, 8.58, 32.99], [4.11, 6.02, 32.98], [3.37, 9.35, 32.66], [2.48, 6.77, 32.61], [0.16, 5.84, 31.19], [1.01, 8.48, 31.33], [1.79, 6.7, 30.85], [4.07, 9.25, 30.93], [3.2, 7.81, 30.18], [2.65, 0.12, 30.28], [4.16, 6.45, 29.44], [1.63, 9.03, 29.5], [1.07, 7.17, 29.17], [0.05, 9.79, 29.31]], "relaxed_positions_A": [[4.17, 10.28, 6.65], [0.15, 1.8, 7.06], [1.29, 3.39, 6.83], [3.35, 2.4, 8.22], [3.88, 7.61, 7.99], [4.54, 9.39, 8.19], [2.14, 4.16, 8.27], [1.37, 5.85, 8.27], [1.13, 0.64, 8.39], [3.34, 10.02, 9.48], [3.77, 4.89, 9.19], [0.02, 6.63, 9.47], [2.4, 1.44, 9.61], [1.37, 3.18, 9.69], [1.0, 8.35, 9.55], [3.75, 2.05, 10.9], [3.34, 7.14, 10.83], [4.66, 3.93, 10.97], [2.32, 8.99, 10.97], [0.97, 5.75, 11.02], [1.41, 0.57, 11.1], [3.24, 4.54, 12.25], [3.81, 9.69, 12.26], [0.0, 1.16, 12.35], [2.35, 6.31, 12.35], [1.4, 8.03, 12.53], [0.95, 2.88, 12.53], [3.3, 1.85, 13.57], [3.76, 7.01, 13.57], [0.0, 8.73, 13.75], [2.35, 3.57, 13.75], [1.46, 5.35, 13.85], [0.9, 0.2, 13.85], [3.76, 4.16, 15.03], [3.3, 9.31, 15.03], [0.0, 6.02, 15.14], [2.35, 0.86, 15.14], [0.95, 7.88, 15.26], [1.4, 2.72, 15.26], [3.25, 6.68, 16.44], [3.81, 1.53, 16.44], [0.0, 3.3, 16.53], [2.35, 8.46, 16.53], [1.4, 10.18, 16.72], [0.95, 5.02, 16.72], [3.3, 4.0, 17.75], [3.76, 9.16, 17.75], [0.0, 0.57, 17.94], [2.35, 5.72, 17.94], [1.46, 7.5, 18.03], [0.9, 2.34, 18.03], [3.76, 6.3, 19.22], [3.3, 1.15, 19.22], [0.0, 8.16, 19.33], [2.35, 3.01, 19.33], [0.95, 10.03, 19.44], [1.4, 4.87, 19.44], [3.25, 8.83, 20.63], [3.81, 3.67, 20.63], [0.0, 5.45, 20.72], [2.35, 0.3, 20.72], [1.4, 2.01, 20.91], [0.95, 7.17, 20.91], [3.3, 6.15, 21.94], [3.76, 0.99, 21.94], [0.0, 2.71, 22.17], [2.35, 7.87, 22.09], [1.46, 9.65, 22.22], [0.89, 4.49, 22.24], [3.77, 8.47, 23.33], [3.33, 3.28, 23.49], [4.7, 10.31, 23.49], [2.32, 5.12, 23.53], [1.0, 1.89, 23.65], [1.39, 6.98, 23.56], [3.39, 0.72, 24.89], [3.7, 5.76, 24.91], [4.6, 7.4, 24.78], [2.35, 2.5, 25.05], [1.3, 4.13, 25.23], [0.95, 9.27, 25.01], [3.4, 8.33, 25.96], [3.58, 3.34, 26.35], [0.01, 4.84, 26.58], [2.27, 9.96, 26.07], [1.52, 1.4, 26.41], [0.96, 6.62, 26.2], [3.63, 6.0, 27.8], [2.26, 7.28, 27.4], [2.14, 9.26, 27.83], [0.15, 4.4, 45.2], [0.98, 1.83, 45.2], [1.61, 5.31, 44.79], [4.23, 2.74, 44.79], [3.18, 1.24, 44.28], [2.66, 3.82, 44.28], [4.07, 4.94, 43.5], [1.76, 2.37, 43.5], [1.01, 0.54, 43.06], [0.12, 3.12, 43.06], [2.47, 2.28, 41.78], [3.36, 4.85, 41.78], [4.1, 3.06, 41.39], [1.74, 0.48, 41.39], [0.83, 4.18, 40.69], [0.3, 1.6, 40.69], [1.74, 2.72, 39.98], [4.1, 5.3, 39.98], [3.37, 3.5, 39.62], [2.46, 0.92, 39.62], [0.11, 5.21, 38.27], [1.02, 2.64, 38.27], [1.74, 0.84, 37.92], [4.09, 3.42, 37.92], [3.19, 1.96, 37.21], [2.65, 4.53, 37.21], [4.09, 0.5, 36.49], [1.74, 3.07, 36.49], [1.02, 1.28, 36.14], [0.11, 3.86, 36.14], [2.46, 2.99, 34.79], [3.37, 0.41, 34.79], [4.1, 3.77, 34.44], [1.74, 1.19, 34.44], [0.83, 4.9, 33.71], [0.3, 2.32, 33.73], [1.73, 3.43, 33.02], [4.09, 0.85, 33.04], [3.37, 4.21, 32.68], [2.47, 1.67, 32.65], [0.12, 0.81, 31.42], [1.04, 3.41, 31.29], [1.73, 1.52, 30.96], [4.07, 4.1, 31.04], [3.29, 2.7, 30.1], [2.78, 5.15, 30.15], [4.23, 1.14, 29.66], [1.82, 3.62, 29.45], [1.04, 1.99, 29.29], [0.95, 4.41, 28.17], [0.15, 9.56, 45.2], [0.98, 6.98, 45.2], [1.61, 0.16, 44.79], [4.23, 7.89, 44.79], [3.18, 6.39, 44.28], [2.66, 8.97, 44.28], [4.07, 10.1, 43.5], [1.76, 7.52, 43.5], [1.01, 5.69, 43.06], [0.12, 8.27, 43.06], [2.47, 7.43, 41.78], [3.36, 10.01, 41.78], [4.1, 8.22, 41.39], [1.74, 5.64, 41.39], [0.83, 9.34, 40.69], [0.3, 6.76, 40.69], [1.74, 7.87, 39.98], [4.1, 0.14, 39.98], [3.37, 8.66, 39.62], [2.46, 6.08, 39.62], [0.11, 0.06, 38.27], [1.02, 7.79, 38.27], [1.74, 5.99, 37.92], [4.09, 8.57, 37.92], [3.19, 7.11, 37.21], [2.65, 9.69, 37.21], [4.09, 5.65, 36.49], [1.74, 8.23, 36.49], [1.02, 6.43, 36.14], [0.11, 9.01, 36.14], [2.46, 8.15, 34.79], [3.37, 5.57, 34.79], [4.1, 8.93, 34.44], [1.74, 6.35, 34.44], [0.84, 10.04, 33.75], [0.31, 7.46, 33.71], [1.74, 8.58, 32.99], [4.11, 6.02, 32.99], [3.37, 9.36, 32.67], [2.48, 6.77, 32.61], [0.16, 5.85, 31.2], [1.01, 8.49, 31.33], [1.79, 6.71, 30.85], [4.07, 9.26, 30.94], [3.2, 7.81, 30.18], [2.65, 0.12, 30.29], [4.15, 6.45, 29.44], [1.64, 9.04, 29.51], [1.07, 7.17, 29.17], [0.05, 9.79, 29.31]], "largest_force_eV_per_A": 0.03}, "notes_on_the_results": {"known_limit": "An outer plane is only partly filled on MgTa₂O₆(101) (which keeps MgO₂ of a plane of Mg₂O₄). Such a face's bare levels may be far from a real surface's, and so may the line-up where the crystals hardly bond. The comparison with measurements didn't count these among its partly filled polar planes. The crystals have begun to react or mix, which the values include, where atoms have lost at least half of their shortest bonds to their own crystal and are bonded to the other: 1 O of Al₂O₃ (from Al to Ta). Our DFT code often warns that a k-mesh, which is shifted off Γ, lacks the crystal's symmetry. For 107 bulk crystals with that warning, the HSE06 gaps were within 0.1 eV of VASP's. Its effect on the slabs is untested.", "warnings": ["The interface has rearranged, moving an atom of O in Al₂O₃ by 1.3 Å. The work includes that, and another search could end elsewhere."]}, "run_times": ["structure search with the learned potential PET-MAD and D3 (190 atoms): 606 s on 16 vCPUs (AMD EPYC).", "r²SCAN+rVV10 potentials and edges of a bulk crystal in our DFT code, 2 runs (10 to 18 atoms): 7 to 8 s each on 16 vCPUs (AMD EPYC).", "HSE06 band edges of a bulk crystal in our DFT code, 2 runs (10 to 18 atoms): 15 to 20 s each on 16 vCPUs (Intel Xeon).", "r²SCAN+rVV10 relaxation of a slab in our DFT code, 3 runs (90 to 190 atoms): 62 to 252 s each on 16 vCPUs (AMD EPYC, Intel Xeon).", "r²SCAN+rVV10 single point of a slab in our DFT code, 3 runs (90 to 190 atoms): 23 to 162 s each on 16 vCPUs (AMD EPYC)."]}